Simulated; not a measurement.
{"formula": "TaO2", "space_group": "I4_1/a", "property": "Bader charges", "method": {"name": "r²SCAN, with Bader's analysis of the density", "program": "our DFT code", "known_error": "In our tests on over 100 crystals, our DFT code's and VASP's mean charges of an element differed by 0.01 e in the median, and by about 0.3 e at most, in perchlorates, where our DFT code's match a calculation with all the electrons."}, "notes": ["A Bader charge is not an oxidation state: in a salt it's usually smaller, and in an alloy it also counts how the atoms share the space.", "Our own script averages the atoms' charges, and gives any maximum of the density on a bond between two like atoms of a non-metal or metalloid to those atoms.", "The values leave out spin–orbit coupling."], "caution": "The crystal's structure or ground state is in some doubt; see the notes after the results.", "values": {"mean_charges_e": {"Ta": 2.57, "O": -1.28}, "mean_basin_volumes_Å3": {"Ta": 10.3, "O": 12.3}}, "structure": {"origin_choice": 2, "cell": {"a": 9.696, "c": 5.95}, "sites": [["Ta", "16f", 0.0107, 0.0064, 0.2749], ["O", "16f", 0.102, 0.4019, 0.0077], ["O", "16f", 0.1099, 0.3844, 0.4852]], "relaxed_in": "r²SCAN", "starting_structure": "a guess, made by putting other elements into another crystal's structure, and relaxing or resizing it with learned potentials"}, "ground_state": {"method": "r²SCAN", "program": "our DFT code", "energy_above_hull_meV_per_atom": 40, "magnetic_order": "none"}, "notes_on_the_results": {"notes": ["The remaining notes are on the crystal's structure and ground state.", "In r²SCAN, a gap as narrow as this crystal's is often half the real one, or less."]}, "run_times": {"this_property": ["Our DFT code, r²SCAN single point with Bader charges (24 atoms, 160 k-points): 11 s on 16 vCPUs (AMD EPYC)."]}}